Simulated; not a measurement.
{"material": "P6₃/mmc NiSb(10-11) on Imma Zn₂SnO₄(001) [spinel (100)]", "family": "metals on semiconductors and insulators", "design": {"substrate": "Zn2SnO4", "film": "NiSb", "fit": 1}, "method": "One abrupt interface between two stoichiometric slabs in vacuum, at 0 K, with the film strained to the substrate. Indices are on the axes of each space group's standard setting. Each crystal was relaxed beforehand in r²SCAN+rVV10 in VASP. The learned potential PET-MAD ranked its faces and endings, and with D3 chose the arrangement, and but for magnetic metals and some other magnets set the film's thinning and inner displacements and each slab's far face, which DFT holds as they are. r²SCAN+rVV10 in our DFT code (PAW, 480 eV, dipole correction) relaxed up to 6 Å on each side of the interface, and the same atoms of each slab alone, for up to three pairs of endings. The values are those of the pair with the highest work of separation less the cost of its two cuts, which is the potential's less what the bare slabs gain in DFT. Band edges are those of the unstrained bulk crystals in HSE06, plus any spin–orbit shift from r²SCAN in VASP, lined up by the atoms' potentials in each slab's middle, and followed to the interface along any field there.", "check_against_measurements": {"summary": "The barriers were compared with published measurements on 249 pairs, whatever face was measured and with a pair's two barriers related by its measured gap, and were 0.45 eV off for electrons and 0.53 for holes (root mean square), with the largest misses on wide gaps. Their differences between two substrates under one metal beat predicting none, though for electrons only narrowly without the gaps of over 5 eV, but those between two metals on one substrate didn't: they were 0.44 eV off against 0.38, though 70% of those measured at 0.2 eV or more had the right sign. The works were compared with those of 62 pairs, mostly from liquid drops on ceramics or glass and then raised by 28% (the median by which the solid metals' calculated surface energies exceed their liquids' measured surface tensions), and were 0.76 J/m² too high on average, most of all on nitrides, SiC and diamond, and their differences were worse than predicting none (1.04 against 0.54 J/m²). The dipole is unchecked. Where two metals' barriers were calculated to differ by 0.65 eV or more, the measured difference was typically a third of that, so a ranking of metals is the calculation's, and may not hold in real contacts. The 25 electron barriers that were calculated at 0.6 eV or less, with 1.5 eV or more for holes, were 0.5 eV too low on average. About a fifth of the library was added after this comparison: most of its magnets, ordered alloys and semimetals, every crystal of over 24 atoms, and those with Pr, Nd or a noble gas. Eleven electron barriers with those metals, seven of them Cr's, were then 0.77 eV off, or 0.43 without Cr on BN, which was 2.2 eV too low. Three more were stopped unfinished.", "properties": {"electron barrier": {"bar": "missed, with an error in a change of substrate of 0.63 eV, against a bar of 0.40 and 1.31 for predicting no change", "least_change_taken_as_resolved": "0.65 eV"}, "hole barrier": {"bar": "missed, with an error in a change of substrate of 0.80 eV, against a bar of 0.40 and 1.71 for predicting no change", "least_change_taken_as_resolved": "0.8 eV"}}, "failed": {"a barrier's change between two metals on one substrate": "an error of 0.44 eV, against a bar of 0.40 and 0.38 for predicting no change", "work of separation": "an error in a change of 1.04 J/m², against a bar of 0.45 and 0.54 for predicting no change"}}, "known_limit": "Against measurements of liquid metals on crystals with a gap, this method's works of separation did worse than predicting no change. They are those of ideal, clean faces, and can be many times the measured ones, above all on diamond, SiC and nitrides. Our DFT code often warns that a k-mesh, which is shifted off Γ, lacks the crystal's symmetry. For 107 bulk crystals with that warning, the HSE06 gaps were within 0.1 eV of VASP's. Its effect on the slabs is untested.", "warnings": ["Zn₂SnO₄ is a small ordered cell, which stands for a crystal whose mixed atoms are usually disordered. Its gap and band edges may differ from a random one's by a few tenths of an eV.", "Nothing tests how far the two crystals would react in time, or whether this interface could be grown. Other faces, endings or oxygen contents can give very different values."], "caution": "Some of these results are doubtful; see the notes after them.", "substrate": {"formula": "Zn2SnO4", "space_group": "Imma", "lattice_lengths_A": [5.984, 6.236, 8.66], "face": "(001)", "cells_in_the_ending": 1, "outer_planes_before_relaxing": "Zn, Zn₂O₄ at 0.9 Å, Zn at 1.9 Å", "on_the_relaxed_bare_face": "each element's outermost atom lies at a depth of 0.0 Å for Zn, 0.0 Å for O and 2.5 Å for Sn", "hse06_gap_eV": 2.82, "r2scan_rvv10_gap_without_spin_orbit_coupling_eV": 1.53, "spin_orbit_coupling_included": true, "bare_ionisation_energy_eV": 6.92, "bare_electron_affinity_eV": 4.11}, "film": {"formula": "NiSb", "space_group": "P6_3/mmc", "lattice_lengths_A": [3.915, 3.915, 5.102], "face": "(10-11)", "cells_in_the_ending": 1, "outer_planes_before_relaxing": "Ni, NiSb at 1.3 Å, Sb at 1.6 Å, Ni at 2.8 Å", "on_the_relaxed_bare_face": "each element's outermost atom lies at a depth of 0.0 Å for Ni and 0.7 Å for Sb", "note": "The lattice lengths are the unstrained crystal's, and the bare levels the strained film's.", "bare_work_function_eV": 4.5}, "fit": "3 cells of NiSb(10-11) on 2 of Zn₂SnO₄(001), with [01-1-1] along [110], in 74.6 Å² and 228 atoms; the film is strained by +1.9% and +1.8% in the plane and −1.2% along its normal", "values": {"electron_barrier_eV": 0.21, "hole_barrier_eV": 2.6, "work_of_separation_J_per_m2": 1.45, "shortest_distance_across_A": 1.91, "interface_dipole_eV": 0.18}, "standard_errors": {"electron_barrier_eV": 0.2, "hole_barrier_eV": 0.2, "interface_dipole_eV": 0.2}, "definitions": {"electron_barrier_eV": "The substrate's conduction edge less the Fermi level.", "hole_barrier_eV": "The Fermi level less the substrate's valence edge.", "work_of_separation_J_per_m2": "The energy to part the interface into two relaxed slabs, with the film still strained.", "shortest_distance_across_A": "The shortest distance between an atom of the substrate and one of the film.", "interface_dipole_eV": "How far joining raises the film's levels against the substrate's, from where a common vacuum level puts them.", "standard_errors": "Rough allowances for tied endings, a field in a slab, charge in r²SCAN's bands or a semimetal's gap on the k-mesh. They aren't statistical, and leave out the method's own error."}, "search": ["the learned potential PET-MAD, with D3's dispersion, relaxed 32 placings of 4 pairs of endings, and has a work of separation of 1.49 J/m² for this one", "Zn₂SnO₄ ends, before relaxing and in one cell of its face, in Zn, Zn₂O₄ at 0.9 Å, Zn at 1.9 Å", "NiSb ends, before relaxing and in one cell of its face, in Ni, NiSb at 1.3 Å, Sb at 1.6 Å, Ni at 2.8 Å", "Zn₂SnO₄'s indices are on its ordered cell's axes, and its (001) is the (100) face of its parent spinel"], "other_endings": ["in the same DFT with Zn₂SnO₄ ending in Sn₂O₄, Zn at 1.2 Å, Zn₂O₄ at 2.2 Å, which ranks 0.13 J/m² behind: electron barrier 0.65 eV, hole barrier 2.16 eV, dipole −0.10 eV and work of separation 1.32 J/m², with a bare ionisation energy of 6.77 eV for Zn₂SnO₄ and Ni–O nearest across (its joined cell's furthest atom, of Ni, moved 0.33 Å; less sure, for states deep in a bare slab's gap)", "in the same DFT with NiSb ending in NiSb, Sb at 0.5 Å, Ni at 1.6 Å, NiSb at 2.9 Å, which ranks 0.54 J/m² behind: electron barrier 0.44 eV, hole barrier 2.38 eV, dipole +0.17 eV and work of separation 0.91 J/m², with a bare work function of 4.71 eV for NiSb and Sb–O nearest across (its joined cell's furthest atom, of Sb, moved 0.57 Å)"], "bonding": "shortest distance across 1.91 Å (Ni–O, the film's atom first); contacts within 1.17 times their covalent radii and 0.7 Å of both atoms' shortest: Ni–O 4.0 per nm² at 1.91–2.10 Å, Sb–O 1.3 per nm² at 2.25 Å, Ni–Zn 9.4 per nm² at 2.38–2.59 Å, Sb–Zn 2.7 per nm² at 3.01–3.02 Å", "structure": {"cell_A": [[5.984, 6.236, 0.0], [-5.984, 6.236, 0.0], [0.0, 0.0, 51.84]], "symbols": "O O Sn Sn O O Zn O O Zn Zn O O Zn O O Sn Sn O O Zn O O Zn Zn O O Zn O O Sn Sn O O Zn O O Zn Zn O O Zn O O Sn Sn O O Zn O O Zn Zn O O Zn O O Sn Sn O O Zn O O Zn Zn O O Zn O O Sn Sn O O Zn O O Zn Zn O O Zn O O Sn Sn O O Zn O O Zn Zn O O Zn O O Sn Sn O O Zn O O Zn Zn O O Zn O O Sn Sn O O Zn O O Zn Zn O O Zn O O Sn Sn O O Zn O O Zn Zn O O Zn O O Sn Sn O O Zn O O Zn Zn O O Zn O O Sn Sn O O Zn O O Zn Zn O O Zn Sb Ni Sb Ni Sb Ni Sb Ni Sb Ni Sb Ni Sb Ni Sb Ni Sb Ni Sb Ni Sb Ni Sb Ni Sb Ni Sb Ni Sb Ni Sb Ni Sb Ni Sb Ni Sb Ni Sb Ni Sb Ni Sb Ni Sb Ni Sb Ni Sb Ni Sb Ni Sb Ni Sb Ni Sb Ni Sb Ni", "substrate_atoms": 168, "positions_from_the_learned_potential_A": [[-1.34, 10.91, 6.78], [1.34, 4.68, 6.78], [-0.0, 12.47, 6.99], [-0.0, 3.12, 6.99], [1.32, 1.56, 6.84], [-1.32, 7.79, 6.84], [2.99, 4.67, 7.96], [-0.0, 0.1, 9.0], [-0.0, 3.01, 9.0], [-4.46, 7.79, 8.99], [-1.53, 7.79, 8.98], [-3.0, 9.27, 9.11], [-3.0, 6.32, 9.11], [-0.0, 4.68, 10.02], [-4.38, 7.79, 11.16], [-1.6, 7.79, 11.16], [-2.99, 9.35, 11.16], [-2.99, 6.24, 11.16], [4.38, 4.68, 11.2], [1.6, 4.68, 11.2], [0.0, 1.56, 12.39], [2.99, 3.22, 13.2], [2.99, 6.13, 13.2], [-1.5, 10.91, 13.33], [1.5, 4.68, 13.33], [0.0, 6.13, 13.46], [0.0, 3.22, 13.46], [-2.99, 7.79, 14.27], [-1.4, 10.91, 15.49], [1.4, 4.68, 15.49], [-5.98, 6.24, 15.49], [0.0, 3.12, 15.49], [1.4, 1.56, 15.5], [-1.4, 7.79, 15.5], [2.99, 4.68, 16.72], [0.0, 0.11, 17.53], [0.0, 3.01, 17.53], [-4.49, 7.79, 17.66], [-1.5, 7.79, 17.66], [-2.99, 9.25, 17.79], [-2.99, 6.34, 17.79], [0.0, 4.68, 18.6], [-4.39, 7.79, 19.82], [-1.59, 7.79, 19.82], [-2.99, 9.35, 19.82], [-2.99, 6.24, 19.82], [4.39, 4.68, 19.83], [1.59, 4.68, 19.83], [0.0, 1.56, 21.05], [2.99, 3.22, 21.86], [2.99, 6.13, 21.86], [-1.5, 10.91, 21.99], [1.5, 4.68, 21.99], [0.0, 6.13, 22.12], [0.0, 3.22, 22.12], [-2.99, 7.79, 22.93], [-1.4, 10.91, 24.15], [1.4, 4.68, 24.15], [-5.98, 6.24, 24.15], [0.0, 3.12, 24.15], [1.4, 1.56, 24.16], [-1.4, 7.79, 24.16], [2.99, 4.68, 25.38], [-0.01, 0.12, 26.2], [-0.01, 3.02, 26.2], [1.48, 1.56, 26.31], [-1.5, 7.81, 26.31], [-3.01, 9.25, 26.44], [-3.0, 6.34, 26.43], [-0.02, 4.69, 27.23], [-4.41, 7.78, 28.51], [-1.62, 7.8, 28.48], [2.95, 3.11, 28.47], [-2.99, 6.23, 28.45], [4.39, 4.67, 28.46], [1.59, 4.7, 28.45], [0.01, 1.62, 29.84], [3.0, 3.2, 30.53], [3.01, 6.03, 30.44], [-1.45, 10.88, 30.56], [1.31, 4.91, 30.51], [-0.07, 6.23, 30.81], [0.11, 3.29, 30.89], [-3.26, 7.71, 31.45], [-1.34, 4.68, 6.78], [1.34, 10.91, 6.78], [-0.0, 6.23, 6.99], [-0.0, 9.36, 6.99], [1.32, 7.79, 6.84], [-1.32, 1.56, 6.84], [-2.99, 4.67, 7.96], [-0.0, 6.34, 9.0], [-0.0, 9.25, 9.0], [1.52, 7.79, 8.99], [4.45, 7.79, 8.98], [2.99, 9.27, 9.11], [2.99, 6.32, 9.11], [-0.0, 10.91, 10.02], [1.6, 7.79, 11.16], [4.38, 7.79, 11.16], [2.99, 9.35, 11.16], [2.99, 6.24, 11.16], [-1.6, 4.68, 11.2], [-4.38, 4.68, 11.2], [0.0, 7.79, 12.39], [-2.99, 3.22, 13.2], [-2.99, 6.13, 13.2], [-1.5, 4.68, 13.33], [-4.49, 4.68, 13.33], [0.0, 12.37, 13.46], [0.0, 9.46, 13.46], [2.99, 7.79, 14.27], [-1.4, 4.68, 15.49], [1.4, 10.91, 15.49], [0.0, 6.24, 15.49], [0.0, 9.35, 15.49], [1.4, 7.79, 15.5], [-1.4, 1.56, 15.5], [-2.99, 4.68, 16.72], [0.0, 6.34, 17.53], [0.0, 9.25, 17.53], [1.5, 7.79, 17.66], [-1.5, 1.56, 17.66], [2.99, 9.25, 17.79], [2.99, 6.34, 17.79], [0.0, 10.91, 18.6], [1.59, 7.79, 19.82], [4.39, 7.79, 19.82], [-2.99, 3.12, 19.82], [2.99, 6.24, 19.82], [-1.59, 4.68, 19.83], [-4.39, 4.68, 19.83], [0.0, 7.79, 21.05], [-2.99, 3.22, 21.86], [-2.99, 6.13, 21.86], [-1.5, 4.68, 21.99], [-4.49, 4.68, 21.99], [0.0, 12.37, 22.12], [0.0, 9.46, 22.12], [2.99, 7.79, 22.93], [-1.4, 4.68, 24.15], [1.4, 10.91, 24.15], [0.0, 6.24, 24.15], [0.0, 9.35, 24.15], [1.4, 7.79, 24.16], [-1.4, 1.56, 24.16], [-2.99, 4.68, 25.38], [0.0, 6.36, 26.2], [0.0, 9.25, 26.2], [1.49, 7.82, 26.31], [-1.49, 1.59, 26.29], [3.0, 9.26, 26.46], [3.0, 6.37, 26.4], [0.01, 10.91, 27.23], [1.63, 7.81, 28.51], [4.41, 7.8, 28.55], [-2.96, 3.12, 28.5], [3.02, 6.24, 28.41], [-1.58, 4.68, 28.53], [-4.39, 4.66, 28.48], [-0.02, 7.82, 29.75], [-2.96, 3.24, 30.59], [-3.08, 6.06, 30.49], [-1.36, 4.78, 30.7], [1.38, 10.95, 30.58], [5.92, 6.17, 30.97], [0.03, 9.53, 30.72], [3.14, 7.64, 31.42], [-0.47, 10.34, 45.06], [-0.47, 2.5, 44.64], [3.52, 7.16, 44.66], [3.52, 4.74, 43.45], [-0.46, 2.35, 42.22], [3.52, 6.9, 42.06], [-0.47, 11.4, 41.88], [-2.46, 2.82, 40.63], [3.53, 6.69, 39.49], [-0.46, 11.22, 39.27], [-0.46, 3.27, 39.05], [-0.46, 0.91, 37.88], [-0.46, 11.05, 36.66], [-0.46, 3.08, 36.5], [3.53, 7.61, 36.29], [3.48, 5.28, 35.18], [-0.48, 2.85, 33.97], [3.56, 7.33, 33.74], [5.61, 5.89, 33.14], [-2.48, 3.44, 32.6], [-2.46, 4.1, 45.06], [-2.46, 8.73, 44.64], [-4.46, 7.16, 44.66], [-4.46, 4.74, 43.45], [-2.46, 8.58, 42.22], [-4.46, 6.9, 42.06], [-2.46, 5.16, 41.88], [1.53, 2.82, 40.63], [-4.45, 6.69, 39.49], [-2.46, 4.98, 39.27], [-2.46, 9.51, 39.05], [-2.46, 7.15, 37.88], [-2.46, 4.8, 36.69], [-2.47, 9.31, 36.47], [-4.46, 7.59, 36.27], [-4.47, 5.24, 35.04], [-2.48, 9.25, 33.91], [-4.34, 7.4, 33.73], [-2.4, 5.71, 33.55], [1.39, 3.29, 32.43], [1.53, 4.1, 45.06], [1.53, 8.73, 44.64], [-0.47, 7.16, 44.66], [-0.47, 4.74, 43.45], [1.53, 8.58, 42.22], [-0.47, 6.9, 42.06], [1.53, 5.16, 41.88], [-0.46, 9.05, 40.63], [-0.46, 6.69, 39.49], [1.53, 4.98, 39.27], [1.53, 9.51, 39.05], [1.53, 7.15, 37.88], [1.53, 4.78, 36.72], [1.54, 9.34, 36.5], [-0.46, 7.63, 36.3], [-0.42, 5.26, 35.16], [1.52, 9.04, 33.98], [-0.47, 7.39, 33.78], [1.53, 5.68, 33.49], [-0.45, 9.6, 32.57]], "relaxed_positions_A": [[-1.34, 10.91, 6.78], [1.34, 4.68, 6.78], [-0.0, 12.47, 6.99], [-0.0, 3.12, 6.99], [1.32, 1.56, 6.84], [-1.32, 7.79, 6.84], [2.99, 4.67, 7.96], [-0.0, 0.1, 9.0], [-0.0, 3.01, 9.0], [-4.46, 7.79, 8.99], [-1.53, 7.79, 8.98], [-3.0, 9.27, 9.11], [-3.0, 6.32, 9.11], [-0.0, 4.68, 10.02], [-4.38, 7.79, 11.16], [-1.6, 7.79, 11.16], [-2.99, 9.35, 11.16], [-2.99, 6.24, 11.16], [4.38, 4.68, 11.2], [1.6, 4.68, 11.2], [0.0, 1.56, 12.39], [2.99, 3.22, 13.2], [2.99, 6.13, 13.2], [-1.5, 10.91, 13.33], [1.5, 4.68, 13.33], [0.0, 6.13, 13.46], [0.0, 3.22, 13.46], [-2.99, 7.79, 14.27], [-1.4, 10.91, 15.49], [1.4, 4.68, 15.49], [-5.98, 6.24, 15.49], [0.0, 3.12, 15.49], [1.4, 1.56, 15.5], [-1.4, 7.79, 15.5], [2.99, 4.68, 16.72], [0.0, 0.11, 17.53], [0.0, 3.01, 17.53], [-4.49, 7.79, 17.66], [-1.5, 7.79, 17.66], [-2.99, 9.25, 17.79], [-2.99, 6.34, 17.79], [0.0, 4.68, 18.6], [-4.39, 7.79, 19.82], [-1.59, 7.79, 19.82], [-2.99, 9.35, 19.82], [-2.99, 6.24, 19.82], [4.39, 4.68, 19.83], [1.59, 4.68, 19.83], [0.0, 1.56, 21.05], [2.99, 3.22, 21.86], [2.99, 6.13, 21.86], [-1.5, 10.91, 21.99], [1.5, 4.68, 21.99], [0.0, 6.13, 22.12], [0.0, 3.22, 22.12], [-2.99, 7.79, 22.93], [-1.4, 10.91, 24.15], [1.4, 4.68, 24.15], [-5.98, 6.24, 24.15], [0.0, 3.12, 24.15], [1.4, 1.56, 24.16], [-1.4, 7.79, 24.16], [2.99, 4.68, 25.38], [-0.0, 0.11, 26.19], [-0.0, 3.02, 26.19], [1.49, 1.56, 26.32], [-1.5, 7.81, 26.31], [-3.01, 9.25, 26.44], [-3.0, 6.34, 26.43], [-0.02, 4.69, 27.25], [-4.41, 7.78, 28.5], [-1.61, 7.8, 28.46], [2.96, 3.11, 28.47], [-2.98, 6.23, 28.45], [4.39, 4.67, 28.45], [1.6, 4.7, 28.43], [0.01, 1.62, 29.84], [3.0, 3.2, 30.51], [3.01, 6.04, 30.43], [-1.46, 10.88, 30.56], [1.32, 4.89, 30.51], [-0.07, 6.21, 30.75], [0.12, 3.29, 30.87], [-3.3, 7.71, 31.46], [-1.34, 4.68, 6.78], [1.34, 10.91, 6.78], [-0.0, 6.23, 6.99], [-0.0, 9.36, 6.99], [1.32, 7.79, 6.84], [-1.32, 1.56, 6.84], [-2.99, 4.67, 7.96], [-0.0, 6.34, 9.0], [-0.0, 9.25, 9.0], [1.52, 7.79, 8.99], [4.45, 7.79, 8.98], [2.99, 9.27, 9.11], [2.99, 6.32, 9.11], [-0.0, 10.91, 10.02], [1.6, 7.79, 11.16], [4.38, 7.79, 11.16], [2.99, 9.35, 11.16], [2.99, 6.24, 11.16], [-1.6, 4.68, 11.2], [-4.38, 4.68, 11.2], [0.0, 7.79, 12.39], [-2.99, 3.22, 13.2], [-2.99, 6.13, 13.2], [-1.5, 4.68, 13.33], [-4.49, 4.68, 13.33], [0.0, 12.37, 13.46], [0.0, 9.46, 13.46], [2.99, 7.79, 14.27], [-1.4, 4.68, 15.49], [1.4, 10.91, 15.49], [0.0, 6.24, 15.49], [0.0, 9.35, 15.49], [1.4, 7.79, 15.5], [-1.4, 1.56, 15.5], [-2.99, 4.68, 16.72], [0.0, 6.34, 17.53], [0.0, 9.25, 17.53], [1.5, 7.79, 17.66], [-1.5, 1.56, 17.66], [2.99, 9.25, 17.79], [2.99, 6.34, 17.79], [0.0, 10.91, 18.6], [1.59, 7.79, 19.82], [4.39, 7.79, 19.82], [-2.99, 3.12, 19.82], [2.99, 6.24, 19.82], [-1.59, 4.68, 19.83], [-4.39, 4.68, 19.83], [0.0, 7.79, 21.05], [-2.99, 3.22, 21.86], [-2.99, 6.13, 21.86], [-1.5, 4.68, 21.99], [-4.49, 4.68, 21.99], [0.0, 12.37, 22.12], [0.0, 9.46, 22.12], [2.99, 7.79, 22.93], [-1.4, 4.68, 24.15], [1.4, 10.91, 24.15], [0.0, 6.24, 24.15], [0.0, 9.35, 24.15], [1.4, 7.79, 24.16], [-1.4, 1.56, 24.16], [-2.99, 4.68, 25.38], [0.0, 6.35, 26.19], [0.0, 9.25, 26.19], [1.49, 7.82, 26.32], [-1.49, 1.59, 26.31], [3.01, 9.26, 26.46], [3.01, 6.37, 26.4], [0.01, 10.91, 27.24], [1.63, 7.81, 28.49], [4.41, 7.81, 28.53], [-2.97, 3.12, 28.51], [3.02, 6.24, 28.4], [-1.58, 4.67, 28.51], [-4.39, 4.67, 28.48], [-0.02, 7.82, 29.76], [-2.96, 3.23, 30.58], [-3.08, 6.07, 30.48], [-1.36, 4.76, 30.72], [1.37, 10.96, 30.59], [5.92, 6.18, 30.93], [0.03, 9.53, 30.72], [3.15, 7.63, 31.44], [-0.48, 10.3, 45.11], [-0.48, 2.46, 44.69], [3.51, 7.11, 44.71], [3.51, 4.69, 43.5], [-0.47, 2.3, 42.26], [3.51, 6.86, 42.11], [-0.48, 11.36, 41.93], [-2.47, 2.78, 40.68], [3.52, 6.65, 39.54], [-0.47, 11.18, 39.32], [-0.47, 3.23, 39.1], [-0.47, 0.87, 37.92], [-0.47, 11.04, 36.68], [-0.48, 3.05, 36.53], [3.52, 7.59, 36.32], [3.46, 5.29, 35.2], [-0.5, 2.85, 33.97], [3.54, 7.35, 33.77], [5.6, 5.91, 33.14], [-2.5, 3.43, 32.62], [-2.47, 4.06, 45.11], [-2.47, 8.69, 44.69], [-4.47, 7.11, 44.71], [-4.47, 4.69, 43.5], [-2.47, 8.54, 42.26], [-4.47, 6.86, 42.11], [-2.47, 5.12, 41.93], [1.52, 2.78, 40.68], [-4.46, 6.65, 39.54], [-2.47, 4.94, 39.32], [-2.47, 9.47, 39.1], [-2.47, 7.1, 37.92], [-2.47, 4.78, 36.71], [-2.48, 9.28, 36.5], [-4.47, 7.55, 36.31], [-4.46, 5.23, 35.07], [-2.49, 9.25, 33.91], [-4.35, 7.41, 33.75], [-2.41, 5.72, 33.55], [1.38, 3.29, 32.43], [1.52, 4.06, 45.11], [1.52, 8.69, 44.69], [-0.48, 7.11, 44.71], [-0.48, 4.69, 43.5], [1.52, 8.54, 42.26], [-0.48, 6.86, 42.11], [1.52, 5.12, 41.93], [-0.47, 9.01, 40.68], [-0.47, 6.65, 39.54], [1.52, 4.94, 39.32], [1.52, 9.47, 39.1], [1.52, 7.1, 37.92], [1.52, 4.75, 36.75], [1.53, 9.32, 36.55], [-0.47, 7.61, 36.35], [-0.43, 5.26, 35.19], [1.49, 9.06, 33.99], [-0.49, 7.39, 33.84], [1.52, 5.69, 33.49], [-0.45, 9.63, 32.57]], "largest_force_eV_per_A": 0.061}, "notes_on_the_results": {"warnings": ["The Fermi level has reached r²SCAN's own conduction band, whose carriers hold it back, so the barriers are less sure. The edges are read just behind the relaxed atoms."]}, "run_times": ["structure search with the learned potential PET-MAD and D3 (228 atoms): 889 s on 16 vCPUs (AMD EPYC).", "r²SCAN+rVV10 potentials and edges of a bulk crystal in our DFT code (14 atoms): 10 s on 16 vCPUs (AMD EPYC).", "HSE06 band edges of a bulk crystal in our DFT code (14 atoms): 15 s on 16 vCPUs (AMD EPYC).", "r²SCAN+rVV10 relaxation of a slab in our DFT code, 7 runs (60 to 228 atoms): 51 to 1,203 s each on 16 vCPUs (Intel Xeon).", "r²SCAN+rVV10 single point of a slab in our DFT code, 3 runs (228 atoms): 329 to 452 s each on 60 vCPUs (AMD EPYC, Intel Xeon).", "r²SCAN+rVV10 single point of a slab in our DFT code, 4 runs (60 to 168 atoms): 91 to 303 s each on 16 vCPUs (AMD EPYC, Intel Xeon)."]}